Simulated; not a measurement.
{"series": "Adsorption of the disubstituted silanes, SiH2X2, on Si(110), with one H on each top Si atom", "what_changes": "the group X", "about": "These values are gathered from the members' own records, and the series may have further members that aren't given here. A pair of members is compared in the methods that have both. The methods disagree on it if two put it in opposite orders, each by more than any stated margin, and it's otherwise too close to tell if one is within that margin. Signs are counted likewise. A percentage is null where the mean size is within the margin. Agreement between methods doesn't show that they're right.", "quantities": [{"quantity": "adsorption energy, in eV", "methods_and_checks": ["Plane-wave PAW DFT, with one adsorbate in a periodic slab's cell. A learned potential proposed the poses, r²SCAN+rVV10 relaxed the best, and the other functionals took its lowest structure, which they relaxed again on metals and left as it was elsewhere, so another form may be lower in them. Each value is for the lowest structure found in which the adsorbate stays whole, counted from the clean slab and the free adsorbate, and is negative for binding. A member that reacted in every start, or in effect in its lowest structure, is missing. Reactions weren't searched for and no barrier was calculated, so a member with no remark on a lower product may be only metastable too. Members can also differ in their cell, as each one's coverage shows, and unlike surfaces in their slab's thickness and in how fully they're ended."], "members": [{"member": "SiH2I2", "note": "0.8 per nm²; no bond to the surface; its class is unchecked against measurements", "r²SCAN+rVV10": -0.36, "rev-vdW-DF2": -0.37, "RPBE-D3": -0.38, "HSE06-D3": -0.55, "ωB97M-V": -0.47}, {"member": "SiH2(NEt2)2", "note": "0.6 per nm²; no bond to the surface; its class is unchecked against measurements", "r²SCAN+rVV10": -0.56, "rev-vdW-DF2": -0.55, "RPBE-D3": -0.53, "HSE06-D3": -0.67, "ωB97M-V": -0.7}, {"member": "SiH2(NHtBu)2", "note": "0.6 per nm²; no bond to the surface; its class is unchecked against measurements", "r²SCAN+rVV10": -0.5, "rev-vdW-DF2": -0.52, "RPBE-D3": -0.5, "HSE06-D3": -0.63, "ωB97M-V": -0.63}], "agreement": {"margin": 0.05, "all methods": {"on_each_member's_sign": {"agree": 3, "disagree": 0}, "on_each_pair's_order": {"agree": 2, "disagree": 0, "too_close_to_tell": 1}}, "rev-vdW-DF2 against r²SCAN+rVV10": {"on_each_member's_sign": {"agree": 3, "disagree": 0}, "on_each_pair's_order": {"agree": 2, "disagree": 0, "too_close_to_tell": 1}, "mean_difference": -0.00667, "mean_absolute_difference_as_percent_of_the_mean_size": 2.8, "mean_absolute_difference_in_changes_between_members_as_percent_of_their_mean_size": 15.0}, "RPBE-D3 against r²SCAN+rVV10": {"on_each_member's_sign": {"agree": 3, "disagree": 0}, "on_each_pair's_order": {"agree": 2, "disagree": 0, "too_close_to_tell": 1}, "mean_difference": 0.00333, "mean_absolute_difference_as_percent_of_the_mean_size": 3.5, "mean_absolute_difference_in_changes_between_members_as_percent_of_their_mean_size": 25.0}, "HSE06-D3 against r²SCAN+rVV10": {"on_each_member's_sign": {"agree": 3, "disagree": 0}, "on_each_pair's_order": {"agree": 2, "disagree": 0, "too_close_to_tell": 1}, "mean_difference": -0.143, "mean_absolute_difference_as_percent_of_the_mean_size": 30.3, "mean_absolute_difference_in_changes_between_members_as_percent_of_their_mean_size": 40.0}, "ωB97M-V against r²SCAN+rVV10": {"on_each_member's_sign": {"agree": 3, "disagree": 0}, "on_each_pair's_order": {"agree": 3, "disagree": 0}, "mean_difference": -0.127, "mean_absolute_difference_as_percent_of_the_mean_size": 26.8, "mean_absolute_difference_in_changes_between_members_as_percent_of_their_mean_size": 15.0}}}]}